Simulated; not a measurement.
{"formula": "Na3NbF8", "space_group": "C2/c", "property": "band gap", "method": {"name": "HSE06, without phonons or spin–orbit coupling, but for the values that name the coupling", "program": "dft", "known_error": "We have no test on such crystals, and in our tests on other compounds of early transition metals HSE06 was usually wider than the measured gap, mostly an edge of absorption, by 0.4 to 1.0 eV."}, "notes": ["Coordinates of k are in the reciprocal axes of the conventional cell."], "structure": {"cell": {"a": 11.506, "b": 5.34, "c": 11.068, "beta": 120.8}, "sites": [["Na", "4c", 0.25, 0.25, 0], ["Na", "8f", 0.1354, 0.2425, 0.6008], ["Nb", "4e", 0, 0.3165, 0.25], ["F", "8f", 0.0573, 0.4605, 0.9173], ["F", "8f", 0.0619, 0.1287, 0.1384], ["F", "8f", 0.1564, 0.1105, 0.3912], ["F", "8f", 0.1683, 0.4871, 0.7861]], "relaxed_in": "r²SCAN", "starting_structure": "a guess, made by putting other elements into another crystal's structure, and relaxing or resizing it with learned potentials"}, "values": {"band_gap_eV": 6.25, "gap_type": "indirect", "valence_top_at": "Γ", "conduction_bottom_at": "zone-boundary point k = (1, 0, 0)", "least_direct_gap_eV": 6.3, "least_direct_gap_at": "zone-boundary point k = (1, 0, 0)", "band_gap_with_spin_orbit_eV": 6.25}, "ground_state": {"method": "r²SCAN", "program": "dft", "energy_above_hull_meV_per_atom": 0, "band_gap_eV": 4.71, "magnetic_order": "none"}, "notes_on_the_results": {"notes": ["Spin–orbit coupling doesn't change the gap in r²SCAN on this structure, and so is taken not to change HSE06's."]}, "run_times": {"this_property": ["HSE06 single point with band energies (24 atoms, 24 k-points, bands at 3 k-points): 26 s on 16 vCPUs (Intel Xeon).", "r²SCAN+SOC single point with band energies (24 atoms, 50 k-points, with a search for the band edges over many further k-points): 16 s on 16 vCPUs (Intel Xeon).", "Together these used 11 vCPU-minutes.", "Of these, the runs added for a study of the band edges with spin–orbit coupling (methods run: r²SCAN+SOC) used 4.3 vCPU-minutes.", "A calculation may also rest on runs that weren't added for it."]}}